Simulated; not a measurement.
{"formula": "SrInAsO", "space_group": "P6_3mc", "property": "surface energy and band edges", "of": {"face": "(1 0 -1 1)", "terminations": ["half a plane of O, with Sr at 0.39 Å beneath it as cut", "half a plane of O, with In at 1.15 Å beneath it as cut"]}, "method": {"name": "r²SCAN on a slab", "program": "dft"}, "notes": ["The cut leaves half of one plane on each side, and a face that ends in a whole plane can have very different values.", "The cut breaks 5.6 Sr–As (3.39 Å), 4.7 Sr–O (2.50 Å), 3.7 In–As (2.62 Å) and 0.9 In–O (2.08 Å) bonds per nm², for the two new faces together.", "The slab's two sides differ, so its energy and stress are their means, and any pair of numbers is in the order of the terminations.", "The slab is bare and stoichiometric. A learned potential (PET-OMat) chose its cut.", "The remaining notes are on the crystal's structure and ground state.", "The gap of an oxide of Zn, Cd, In or tetravalent Sn in r²SCAN is often half the real one."], "caution": "Some of these results are doubtful; see the notes after them.", "structure": {"cell": {"a": 4.184, "c": 12.24}, "sites": [["Sr", "2b", "1/3", "2/3", 0], ["In", "2a", 0, 0, 0.224], ["As", "2b", "1/3", "2/3", 0.3059], ["O", "2a", 0, 0, 0.0539]], "relaxed_in": "r²SCAN", "starting_structure": "a guess, made by putting other elements into another crystal's structure, and relaxing or resizing it with learned potentials", "slab": {"atoms": 80, "thickness_A": 17.4, "surface_cell": {"a": 8.37, "b": 12.94, "gamma": 80.7}}}, "values": {"mean_surface_energy_J_per_m2": null, "ionisation_energy_eV": null, "electron_affinity_eV": null}, "ground_state": {"method": "r²SCAN", "program": "dft", "energy_above_hull_meV_per_atom": 1, "magnetic_order": "none"}, "notes_on_the_results": {"notes": ["As cut, the slab has an electric field inside, from a polar cut or from charge that passes between its sides, and it wasn't relaxed. Another termination of this face needn't have one. Such a field tilts a slab's levels, and makes its energy depend on its thickness. So its figures are unreliable, and none is given as a value."], "on_the_method": {"known_error": "None applies, since it gives no value."}}, "run_times": {"this_property": ["The learned potential PET-OMat, first guess at the structure, which DFT may not use (8 atoms): 8 s on 4 vCPUs (AMD EPYC).", "The learned potential PET-OMat, screening and relaxations of candidate slabs, 4 runs (at most 128 atoms): from 17 s (1 face) to 4.9 min (13 faces) on 16 vCPUs, summing to 6.9 min.", "r²SCAN relaxation in a fixed cell, 7 runs (cell with vacuum): from 27 s (40 atoms, 6 k-points, 5 steps) to 2.2 min (40 atoms, 27 k-points, 6 steps) on 16 vCPUs (Intel Xeon), summing to 7.7 min.", "r²SCAN single point, 14 runs: from 9 s (8 atoms, 50 k-points) to 4.9 min (8 atoms, 1,235 k-points) on 4 vCPUs (Intel Xeon), summing to 15 min.", "r²SCAN single point, 10 runs: from 26 s (40 atoms, 10 k-points, cell with vacuum) to 14 min (80 atoms, 35 k-points, cell with vacuum) on 16 vCPUs, summing to 26 min.", "r²SCAN single point with band energies, 2 runs (cell with vacuum): 82 s (40 atoms, 10 k-points, bands at 21 k-points) and 99 s (64 atoms, 6 k-points, bands at 14 k-points) on 16 vCPUs (Intel Xeon).", "r²SCAN single point with band energies, 2 runs (8 atoms, bands at 1 k-point): 9 s (50 k-points) and 12 s (147 k-points) on 4 vCPUs (Intel Xeon).", "HSE06 single point, 4 runs: from 20 s (8 atoms, 147 k-points) to 96 s (24 atoms, 10 k-points, cell with vacuum) on 16 vCPUs (Intel Xeon), summing to 3.2 min.", "Together these used 14 vCPU-hours.", "These runs were for 5 cuts of its faces together."]}}